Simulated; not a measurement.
{"material": "C2/c GdNbO₄(110) on P-4m2 HgCdTe₂(100) [zincblende (110)]", "family": "junctions of semiconductors and insulators", "design": {"substrate": "HgCdTe2", "film": "GdNbO4", "fit": 1}, "method": "One abrupt interface between two stoichiometric slabs in vacuum, at 0 K, with the film strained to the substrate. Indices are on the axes of each space group's standard setting. Each crystal was relaxed beforehand in r²SCAN+rVV10 in VASP. The learned potential PET-MAD ranked its faces and endings, and with D3 chose the arrangement, and but for magnetic metals and some other magnets set the film's thinning and inner displacements and each slab's far face, which DFT holds as they are. r²SCAN+rVV10 in our DFT code (PAW, 480 eV, dipole correction) relaxed up to 6 Å on each side of the interface, and the same atoms of each slab alone, for up to three pairs of endings. The values are those of the pair with the highest work of separation less the cost of its two cuts, which is the potential's less what the bare slabs gain in DFT. Band edges are those of the unstrained bulk crystals in HSE06, plus any spin–orbit shift from r²SCAN in VASP, lined up by the atoms' potentials in each slab's middle, and followed to the interface along any field there.", "check_against_measurements": {"summary": "The valence offsets were compared with published measurements on 103 pairs, whatever face was measured, and the conduction offsets on 40, many of them derived from measured gaps. They were 0.91 and 0.93 eV off (root mean square). Half of the valence offsets were within 0.38 eV, but 19 missed by over 1 eV, and the worst by 3.9 eV. Sorted afterwards, those with a face that is said to be made neutral by a partly filled plane, or with a warning of a field, did no better than predicting no change, and those with a gap of over 6 eV were about 1.2 eV off. The work and the dipole are unchecked. About a fifth of the library was added after this comparison: most of its magnets, ordered alloys and semimetals, every crystal of over 24 atoms, and those with Pr, Nd or a noble gas.", "properties": {"valence offset": {"bar": "missed, with a mean error in a change of 0.92 eV, against a bar of 0.35 and 1.76 for predicting no change", "least_change_taken_as_resolved": "0.95 eV"}, "conduction offset": {"bar": "missed, with a mean error in a change of 0.70 eV, against a bar of 0.35 and 1.42 for predicting no change", "least_change_taken_as_resolved": "0.95 eV"}}}, "known_limit": "Where our DFT code holds a lanthanide's 4f shell in the core, it uses pslibrary's PAW files with an added f projector. That projector was set by agreement with VASP, so a repeat in VASP isn't wholly independent.", "warnings": ["Spin–orbit coupling may close or invert HgCdTe₂'s gap, which these edges don't allow for, so they may be out by a few tenths of an eV.", "Under this face, HgCdTe₂'s ordered cell has planes with unlike shares of Hg and Cd, where a random alloy's are alike. So its bare levels and the values belong to this ordering and ending, and needn't be the alloy's.", "The 4f electrons of Gd are held in the core, as for a trivalent atom, by pslibrary's PAW files with an added f projector that was set by agreement with VASP.", "HgCdTe₂ is a small ordered cell, which stands for a crystal whose mixed atoms are usually disordered. Its gap and band edges may differ from a random one's by a few tenths of an eV.", "Nothing tests how far the two crystals would react in time, or whether this interface could be grown. Other faces, endings or oxygen contents can give very different values."], "substrate": {"formula": "HgCdTe2", "space_group": "P-4m2", "lattice_lengths_A": [4.609, 4.609, 6.555], "face": "(100)", "cells_in_the_ending": 1, "outer_planes_before_relaxing": "CdTe, HgTe at 2.3 Å", "on_the_relaxed_bare_face": "each element's outermost atom lies at a depth of 0.0 Å for Te, 0.8 Å for Cd and 2.4 Å for Hg", "hse06_gap_eV": 0.43, "r2scan_rvv10_gap_without_spin_orbit_coupling_eV": 0.29, "spin_orbit_coupling_included": true, "bare_ionisation_energy_eV": 5.1, "bare_electron_affinity_eV": 4.67}, "film": {"formula": "GdNbO4", "space_group": "C2/c", "lattice_lengths_A": [7.089, 11.015, 5.095], "face": "(110)", "cells_in_the_ending": 1, "outer_planes_before_relaxing": "GdO, O at 0.5 Å, O at 0.8 Å, NbO at 1.4 Å", "on_the_relaxed_bare_face": "each element's outermost atom lies at a depth of 0.0 Å for O, 0.4 Å for Gd and 1.3 Å for Nb", "note": "The lattice lengths are the unstrained crystal's, and the bare levels the strained film's.", "hse06_gap_eV": 5.19, "r2scan_rvv10_gap_without_spin_orbit_coupling_eV": 4.12, "spin_orbit_coupling_included": true, "bare_ionisation_energy_eV": 6.16, "bare_electron_affinity_eV": 0.97}, "fit": "3 cells of GdNbO₄(110) on 3 of HgCdTe₂(100), with [1-12] along [001], in 90.6 Å² and 204 atoms; the film is strained by +0.2% and −3.2% in the plane and +1.4% along its normal", "values": {"valence_offset_eV": -2.16, "conduction_offset_eV": 2.59, "work_of_separation_J_per_m2": 0.45, "shortest_distance_across_A": 2.31, "interface_dipole_eV": -1.11, "alignment": "straddling (type I), with the lower conduction edge in HgCdTe₂ and the higher valence edge in HgCdTe₂"}, "standard_errors": {}, "definitions": {"valence_offset_eV": "The film's valence edge less the substrate's.", "conduction_offset_eV": "The film's conduction edge less the substrate's.", "work_of_separation_J_per_m2": "The energy to part the interface into two relaxed slabs, with the film still strained.", "shortest_distance_across_A": "The shortest distance between an atom of the substrate and one of the film.", "interface_dipole_eV": "How far joining raises the film's levels against the substrate's, from where a common vacuum level puts them."}, "search": ["the learned potential PET-MAD, with D3's dispersion, relaxed 32 placings of 2 pairs of endings, and has a work of separation of 0.51 J/m² for this one", "HgCdTe₂ ends, before relaxing and in one cell of its face, in CdTe, HgTe at 2.3 Å", "GdNbO₄ ends, before relaxing and in one cell of its face, in GdO, O at 0.5 Å, O at 0.8 Å, NbO at 1.4 Å", "HgCdTe₂'s indices are on its ordered cell's axes, and its (100) is the (110) face of its parent zincblende", "the potential has no spin, and was given Y in place of Gd"], "other_endings": ["in the same DFT with HgCdTe₂ ending in HgTe, CdTe at 2.3 Å, which ranks 0.09 J/m² behind: valence offset −1.36 eV, conduction offset +3.40 eV, dipole −0.41 eV and work of separation 0.36 J/m², with a bare ionisation energy of 5.21 eV for HgCdTe₂ and O–Hg nearest across (its joined cell's furthest atom, of Hg, moved 0.97 Å)"], "bonding": "shortest distance across 2.31 Å (O–Cd, the film's atom first); contacts within 1.17 times their covalent radii and 0.7 Å of both atoms' shortest: O–Cd 2.2 per nm² at 2.31 Å, Gd–Te 2.2 per nm² at 3.13–3.27 Å, Gd–Cd 1.1 per nm² at 3.75 Å", "structure": {"cell_A": [[0.0, 6.555, 0.0], [-13.827, 0.0, 0.0], [0.0, 0.0, 56.0]], "symbols": "Hg Te Cd Te Hg Te Cd Te Hg Te Cd Te Hg Te Cd Te Hg Te Cd Te Hg Te Cd Te Hg Te Cd Te Hg Te Cd Te Hg Te Cd Te Hg Te Cd Te Hg Te Cd Te Hg Te Cd Te Hg Te Cd Te Hg Te Cd Te Hg Te Cd Te Gd O O O Nb O O Nb O O O Gd Gd O O O Nb O O Nb O O O Gd Gd O O O Nb O O Nb O O O Gd Gd O O O Nb O O Nb O O O Gd Gd O O O Nb O O Nb O O O Gd Gd O O O Nb O O Nb O O O Gd Gd O O O Nb O O Nb O O O Gd Gd O O O Nb O O Nb O O O Gd Gd O O O Nb O O Nb O O O Gd Gd O O O Nb O O Nb O O O Gd Gd O O O Nb O O Nb O O O Gd Gd O O O Nb O O Nb O O O Gd", "substrate_atoms": 60, "positions_from_the_learned_potential_A": [[-9.22, 6.11, 7.99], [-6.92, 4.78, 7.19], [-6.91, 3.36, 9.63], [-9.22, 1.7, 9.74], [-9.22, 0.0, 12.02], [-6.91, 4.91, 12.02], [-6.91, 3.28, 14.32], [-9.22, 1.65, 14.32], [-9.22, 0.0, 16.63], [-6.91, 4.91, 16.63], [-6.91, 3.28, 18.93], [-9.22, 1.65, 18.93], [-9.22, 0.0, 21.23], [-6.91, 4.91, 21.23], [-6.91, 3.28, 23.54], [-9.22, 1.65, 23.54], [-9.29, 6.55, 25.85], [-6.85, 5.12, 25.67], [-6.91, 2.94, 27.3], [-9.22, 1.67, 28.18], [-4.61, 6.11, 7.99], [-2.31, 4.78, 7.19], [-2.3, 3.36, 9.63], [-4.61, 1.7, 9.74], [-4.61, 0.0, 12.02], [-2.3, 4.91, 12.02], [-2.3, 3.28, 14.32], [-4.61, 1.65, 14.32], [-4.61, 0.0, 16.63], [-2.3, 4.91, 16.63], [-2.3, 3.28, 18.93], [-4.61, 1.65, 18.93], [-4.61, 0.0, 21.23], [-2.3, 4.91, 21.23], [-2.3, 3.28, 23.54], [-4.61, 1.65, 23.54], [-4.36, 0.15, 25.92], [-2.37, 4.71, 26.02], [-2.27, 2.86, 28.31], [-4.76, 1.52, 28.27], [-0.0, 6.11, 7.99], [-11.52, 4.78, 7.19], [-11.52, 3.36, 9.63], [-13.82, 1.7, 9.74], [0.0, 0.0, 12.02], [-11.52, 4.91, 12.02], [-11.52, 3.28, 14.32], [0.0, 1.65, 14.32], [0.0, 0.0, 16.63], [-11.52, 4.91, 16.63], [-11.52, 3.28, 18.93], [0.0, 1.65, 18.93], [0.0, 0.0, 21.23], [-11.52, 4.91, 21.23], [-11.52, 3.28, 23.54], [0.0, 1.65, 23.54], [-0.12, 6.31, 25.62], [-11.53, 4.87, 25.89], [-11.63, 3.13, 28.09], [-13.8, 1.37, 27.96], [-2.58, 6.3, 48.33], [-7.82, 1.98, 48.81], [-4.21, 1.25, 48.21], [-6.35, 6.17, 47.85], [-3.66, 2.93, 47.52], [-0.82, 5.73, 47.17], [-3.55, 5.78, 46.52], [-5.26, 0.0, 46.33], [-7.21, 1.1, 45.91], [-4.67, 1.6, 45.47], [-6.0, 5.4, 45.09], [-1.77, 5.29, 45.05], [-3.08, 1.94, 43.82], [-3.47, 6.21, 43.8], [-0.21, 5.64, 43.38], [-6.86, 1.8, 43.07], [-4.27, 5.11, 42.56], [-5.97, 5.81, 42.31], [-4.06, 1.42, 41.78], [-5.75, 2.13, 41.53], [-3.16, 5.44, 41.02], [-0.59, 5.97, 40.72], [-6.56, 1.03, 40.27], [-2.35, 0.93, 40.25], [-3.63, 4.14, 38.99], [-4.03, 1.85, 38.97], [-5.39, 5.65, 38.53], [-2.83, 6.19, 38.22], [-4.85, 0.75, 37.71], [-6.54, 1.46, 37.46], [-0.02, 5.81, 36.93], [-1.72, 6.52, 36.68], [-3.74, 1.08, 36.17], [-5.78, 5.99, 35.87], [-2.47, 5.41, 35.39], [-7.52, 0.93, 35.43], [-4.22, 6.3, 34.16], [-13.81, 6.29, 34.19], [-5.89, 1.28, 33.86], [-3.36, 1.74, 33.32], [-5.41, 2.86, 32.94], [-2.49, 5.69, 32.61], [-5.22, 5.86, 32.08], [-7.0, 6.43, 31.75], [-4.28, 3.23, 31.45], [-6.44, 1.6, 31.16], [-2.8, 0.81, 30.49], [-3.54, 5.26, 30.79], [-7.19, 4.12, 48.33], [-12.43, 6.35, 48.81], [-8.82, 5.62, 48.21], [-10.96, 3.99, 47.85], [-8.27, 0.75, 47.52], [-5.43, 3.55, 47.17], [-8.16, 3.6, 46.52], [-9.87, 4.37, 46.33], [-11.82, 5.47, 45.91], [-9.28, 5.97, 45.47], [-10.61, 3.22, 45.09], [-6.38, 3.1, 45.05], [-7.69, 6.31, 43.82], [-8.08, 4.03, 43.8], [-4.81, 3.45, 43.38], [-11.47, 6.17, 43.07], [-8.88, 2.92, 42.56], [-10.58, 3.63, 42.31], [-8.67, 5.8, 41.78], [-10.36, 6.51, 41.53], [-7.77, 3.25, 41.02], [-5.2, 3.79, 40.72], [-11.17, 5.4, 40.27], [-6.96, 5.3, 40.25], [-8.24, 1.96, 38.99], [-8.64, 6.22, 38.97], [-10.0, 3.47, 38.53], [-7.43, 4.0, 38.22], [-9.46, 5.12, 37.71], [-11.15, 5.83, 37.46], [-4.63, 3.62, 36.93], [-6.33, 4.33, 36.68], [-8.35, 5.45, 36.17], [-10.39, 3.8, 35.87], [-7.13, 3.23, 35.44], [-12.12, 5.32, 35.44], [-8.82, 4.16, 34.2], [-4.61, 4.01, 34.16], [-10.56, 5.65, 33.77], [-7.99, 6.15, 33.4], [-10.01, 0.73, 32.96], [-7.09, 3.66, 32.72], [-9.8, 3.68, 32.08], [-11.55, 4.3, 31.76], [-8.92, 1.01, 31.47], [-11.1, 5.95, 31.05], [-7.46, 5.22, 30.45], [-8.07, 3.05, 30.85], [-11.8, 1.93, 48.33], [-3.21, 4.17, 48.81], [-13.43, 3.44, 48.21], [-1.74, 1.8, 47.85], [-12.87, 5.12, 47.52], [-10.04, 1.36, 47.17], [-12.77, 1.41, 46.52], [-0.66, 2.19, 46.33], [-2.6, 3.28, 45.91], [-0.06, 3.78, 45.47], [-1.39, 1.03, 45.09], [-10.99, 0.92, 45.05], [-12.29, 4.13, 43.82], [-12.69, 1.84, 43.8], [-9.42, 1.27, 43.38], [-2.25, 3.99, 43.07], [-13.49, 0.74, 42.56], [-1.36, 1.44, 42.31], [-13.27, 3.61, 41.78], [-1.14, 4.32, 41.53], [-12.38, 1.07, 41.02], [-9.81, 1.6, 40.72], [-1.95, 3.22, 40.27], [-11.57, 3.11, 40.25], [-12.85, 6.33, 38.99], [-13.25, 4.04, 38.97], [-0.78, 1.28, 38.53], [-12.04, 1.82, 38.22], [-0.24, 2.93, 37.71], [-1.94, 3.64, 37.46], [-9.24, 1.44, 36.93], [-10.94, 2.15, 36.68], [-12.95, 3.27, 36.17], [-1.17, 1.62, 35.87], [-11.72, 1.05, 35.41], [-2.93, 3.11, 35.41], [-13.44, 2.0, 34.17], [-9.23, 1.87, 34.18], [-1.35, 3.47, 33.7], [-12.62, 4.02, 33.38], [-0.74, 5.13, 32.99], [-11.7, 1.52, 32.66], [-0.6, 1.57, 32.04], [-2.4, 2.12, 31.67], [-13.6, 5.39, 31.41], [-2.03, 3.62, 30.45], [-12.0, 3.13, 30.37], [-12.74, 0.88, 30.83]], "relaxed_positions_A": [[-9.22, 6.11, 7.99], [-6.92, 4.78, 7.19], [-6.91, 3.36, 9.63], [-9.22, 1.7, 9.74], [-9.22, 0.0, 12.02], [-6.91, 4.91, 12.02], [-6.91, 3.28, 14.32], [-9.22, 1.65, 14.32], [-9.22, 0.0, 16.63], [-6.91, 4.91, 16.63], [-6.91, 3.28, 18.93], [-9.22, 1.65, 18.93], [-9.22, 0.0, 21.23], [-6.91, 4.91, 21.23], [-6.91, 3.28, 23.54], [-9.22, 1.65, 23.54], [-9.26, 6.51, 25.81], [-6.82, 5.09, 25.7], [-6.97, 2.86, 27.25], [-9.25, 1.58, 28.18], [-4.61, 6.11, 7.99], [-2.31, 4.78, 7.19], [-2.3, 3.36, 9.63], [-4.61, 1.7, 9.74], [-4.61, 0.0, 12.02], [-2.3, 4.91, 12.02], [-2.3, 3.28, 14.32], [-4.61, 1.65, 14.32], [-4.61, 0.0, 16.63], [-2.3, 4.91, 16.63], [-2.3, 3.28, 18.93], [-4.61, 1.65, 18.93], [-4.61, 0.0, 21.23], [-2.3, 4.91, 21.23], [-2.3, 3.28, 23.54], [-4.61, 1.65, 23.54], [-4.31, 0.19, 25.93], [-2.38, 4.69, 26.04], [-2.29, 2.81, 28.4], [-4.8, 1.49, 28.31], [-0.0, 6.11, 7.99], [-11.52, 4.78, 7.19], [-11.52, 3.36, 9.63], [-13.82, 1.7, 9.74], [0.0, 0.0, 12.02], [-11.52, 4.91, 12.02], [-11.52, 3.28, 14.32], [0.0, 1.65, 14.32], [0.0, 0.0, 16.63], [-11.52, 4.91, 16.63], [-11.52, 3.28, 18.93], [0.0, 1.65, 18.93], [0.0, 0.0, 21.23], [-11.52, 4.91, 21.23], [-11.52, 3.28, 23.54], [0.0, 1.65, 23.54], [-0.14, 6.29, 25.6], [-11.54, 4.88, 25.89], [-11.62, 3.11, 28.07], [-13.82, 1.38, 27.92], [-2.59, 6.3, 48.39], [-7.83, 1.98, 48.87], [-4.21, 1.25, 48.28], [-6.35, 6.17, 47.91], [-3.66, 2.93, 47.59], [-0.83, 5.73, 47.23], [-3.56, 5.78, 46.59], [-5.27, -0.0, 46.4], [-7.22, 1.09, 45.97], [-4.68, 1.59, 45.53], [-6.0, 5.4, 45.15], [-1.78, 5.28, 45.12], [-3.08, 1.94, 43.88], [-3.48, 6.21, 43.87], [-0.21, 5.63, 43.44], [-6.86, 1.8, 43.13], [-4.28, 5.1, 42.63], [-5.97, 5.81, 42.38], [-4.06, 1.42, 41.84], [-5.76, 2.13, 41.59], [-3.16, 5.43, 41.09], [-0.6, 5.97, 40.78], [-6.57, 1.03, 40.34], [-2.36, 0.92, 40.32], [-3.64, 4.14, 39.05], [-4.04, 1.84, 39.03], [-5.4, 5.65, 38.59], [-2.83, 6.18, 38.28], [-4.85, 0.74, 37.77], [-6.55, 1.45, 37.53], [-0.03, 5.8, 36.99], [-1.72, 6.51, 36.74], [-3.74, 1.08, 36.24], [-5.78, 5.98, 35.93], [-2.46, 5.41, 35.44], [-7.53, 0.93, 35.46], [-4.22, 6.3, 34.19], [-13.84, 6.28, 34.21], [-5.91, 1.28, 33.85], [-3.36, 1.75, 33.35], [-5.4, 2.86, 32.95], [-2.48, 5.71, 32.61], [-5.21, 5.86, 32.09], [-6.99, 6.47, 31.78], [-4.26, 3.24, 31.47], [-6.4, 1.63, 31.18], [-2.77, 0.88, 30.5], [-3.55, 5.31, 30.75], [-7.2, 4.11, 48.39], [-12.44, 6.35, 48.87], [-8.82, 5.62, 48.28], [-10.96, 3.98, 47.91], [-8.27, 0.74, 47.59], [-5.44, 3.54, 47.23], [-8.17, 3.59, 46.59], [-9.88, 4.37, 46.4], [-11.82, 5.46, 45.97], [-9.29, 5.96, 45.53], [-10.61, 3.21, 45.15], [-6.38, 3.1, 45.12], [-7.69, 6.31, 43.88], [-8.09, 4.02, 43.87], [-4.82, 3.45, 43.44], [-11.47, 6.17, 43.13], [-8.88, 2.92, 42.63], [-10.58, 3.62, 42.38], [-8.67, 5.79, 41.84], [-10.36, 6.5, 41.59], [-7.77, 3.25, 41.09], [-5.21, 3.78, 40.78], [-11.18, 5.4, 40.34], [-6.97, 5.29, 40.32], [-8.25, 1.95, 39.05], [-8.65, 6.21, 39.03], [-10.01, 3.46, 38.59], [-7.44, 4.0, 38.28], [-9.46, 5.11, 37.77], [-11.16, 5.82, 37.53], [-4.64, 3.62, 36.99], [-6.33, 4.33, 36.74], [-8.35, 5.45, 36.24], [-10.39, 3.8, 35.93], [-7.11, 3.23, 35.48], [-12.13, 5.32, 35.47], [-8.82, 4.15, 34.22], [-4.63, 4.02, 34.2], [-10.56, 5.66, 33.79], [-7.99, 6.16, 33.42], [-10.0, 0.73, 32.96], [-7.07, 3.68, 32.73], [-9.8, 3.68, 32.09], [-11.54, 4.31, 31.78], [-8.88, 1.03, 31.48], [-11.05, 5.98, 31.12], [-7.42, 5.29, 30.45], [-8.05, 3.09, 30.83], [-11.81, 1.93, 48.39], [-3.22, 4.16, 48.87], [-13.43, 3.43, 48.28], [-1.75, 1.8, 47.91], [-12.88, 5.11, 47.59], [-10.05, 1.36, 47.23], [-12.77, 1.41, 46.59], [-0.66, 2.18, 46.4], [-2.61, 3.28, 45.97], [-0.07, 3.78, 45.53], [-1.4, 1.03, 45.15], [-10.99, 0.91, 45.12], [-12.3, 4.12, 43.88], [-12.7, 1.84, 43.87], [-9.43, 1.26, 43.44], [-2.25, 3.98, 43.13], [-13.49, 0.73, 42.63], [-1.36, 1.44, 42.38], [-13.28, 3.6, 41.84], [-1.15, 4.31, 41.59], [-12.38, 1.06, 41.09], [-9.82, 1.6, 40.78], [-1.96, 3.21, 40.34], [-11.58, 3.11, 40.32], [-12.86, 6.32, 39.05], [-13.26, 4.03, 39.03], [-0.79, 1.28, 38.59], [-12.05, 1.81, 38.28], [-0.24, 2.93, 37.77], [-1.94, 3.63, 37.53], [-9.25, 1.43, 36.99], [-10.94, 2.14, 36.74], [-12.96, 3.26, 36.24], [-1.18, 1.61, 35.93], [-11.71, 1.06, 35.46], [-2.93, 3.11, 35.44], [-13.44, 2.0, 34.2], [-9.25, 1.86, 34.21], [-1.36, 3.48, 33.67], [-12.62, 4.03, 33.39], [-0.73, 5.14, 32.97], [-11.67, 1.56, 32.67], [-0.58, 1.54, 32.07], [-2.37, 2.16, 31.72], [-13.57, 5.39, 31.4], [-1.98, 3.65, 30.52], [-11.97, 3.18, 30.36], [-12.71, 0.9, 30.81]], "largest_force_eV_per_A": 0.067}, "run_times": ["structure search with the learned potential PET-MAD and D3 (204 atoms): 507 s on 16 vCPUs (AMD EPYC).", "r²SCAN+rVV10 potentials and edges of a bulk crystal in our DFT code (4 atoms): 4 s on 16 vCPUs (AMD EPYC).", "HSE06 band edges of a bulk crystal in our DFT code (4 atoms): 8 s on 16 vCPUs (AMD EPYC).", "r²SCAN+rVV10 potentials and edges of a bulk crystal in our DFT code (12 atoms): 18 s on 16 vCPUs (AMD EPYC).", "HSE06 band edges of a bulk crystal in our DFT code (12 atoms): 48 s on 16 vCPUs (AMD EPYC).", "r²SCAN+rVV10 relaxation of a slab in our DFT code, 2 runs (204 atoms): 2,197 to 2,226 s each on 60 vCPUs (AMD EPYC).", "r²SCAN+rVV10 single point of a slab in our DFT code, 2 runs (204 atoms): 554 to 782 s each on 60 vCPUs (AMD EPYC, Intel Xeon).", "r²SCAN+rVV10 relaxation of a slab in our DFT code, 2 runs (60 atoms): 148 to 186 s each on 16 vCPUs (AMD EPYC).", "r²SCAN+rVV10 single point of a slab in our DFT code, 2 runs (60 atoms): 84 to 110 s each on 16 vCPUs (AMD EPYC).", "r²SCAN+rVV10 relaxation of a slab in our DFT code (144 atoms): 1,226 s on 16 vCPUs (AMD EPYC).", "r²SCAN+rVV10 single point of a slab in our DFT code (144 atoms): 221 s on 16 vCPUs (AMD EPYC)."]}